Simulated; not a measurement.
{"film": "amorphous In–Ga–Zn oxide (In:Ga:Zn = 3:1:2)", "defect": "an added O₂ molecule", "series": "O₂ molecules in amorphous In–Ga–Zn oxide (In:Ga:Zn = 3:1:2), from site to site", "method": "Plane-wave PAW DFT in our DFT code, at the one k-point (¼, ¼, ¼) and at the film's own fixed lattice. r²SCAN found the structures, with the middle of a smooth cutoff at 330 eV in the searches and then at 540 eV. HSE06, DD-PBE0 and HISS are single points at those structures, at 510 eV. DD-PBE0 has 1/ε∞ = 0.26 of exact exchange, by the film's calculated ε∞, and HISS is a double range-separated hybrid. An even number of electrons was relaxed without spin, and then tested for a lower magnetic state in r²SCAN, but not in the hybrids. \"HSE06, relaxed\" is no single point, but has each structure converged again in HSE06. At each charge DFT relaxed starting structures about the site. Where a first round of those gave a form of the wanted sort, with an even number of electrons, a learned potential proposed more. The lowest form of that sort was taken, which needn't be the lowest in the cell. Where hops were searched, it then settled, step by step, into any lower minimum that it reaches with its charge kept, either over less than 0.2 eV or, if that minimum is no hop away, by a way no higher than its lowest hop. The film wasn't annealed about it. The two added O stay bonded: as a molecule at 0, a superoxide at −1 and a peroxide at −2. Unlike other even forms, the molecule was relaxed with spin, as a triplet, and has to keep at least 1.4 of its spin of 2 on its own atoms. Two separate added O may lie lower, and so may the charge −4, as two oxide ions. The first starts lay within about 3.5 Å of the chosen O, and were followed wherever they relaxed to. No dispersion correction was added, which would lower a molecule's energy in the film. Its turning and rattling are treated as harmonic vibrations, which is crude in a wide void. A hop moves the defect by over 1.5 Å, or changes which anions are bonded to each other. It keeps its charge all the way, and in r²SCAN has a barrier back of at least 0.15 eV. Ways on which the charge leaves for a band weren't aimed at, and don't count. A hop may only cross the void that it's in, and leaving that can take several times as much, so the lowest doesn't show how mobile it is. It starts beside its cell's widest void, so the barriers to leaving that are probably higher than those between narrower places. Only the triplet's moves to other voids were aimed at, and at most sites only to those in which the molecule has at least 1.6 of its spin. That shuts out narrow voids, and any where it shares its spin with the film's O. A way counts if it keeps 1.4 at every minimum, though it may have less at a saddle. Splitting, or bonding to the film's O as a singlet, may be easier. A hop's barrier is r²SCAN's highest saddle over the start, with no zero-point energy or correction for images. Where it has several, those within 0.1 eV of that one were tested too, and some lower ones, as where its prefactor is large. Its rate adds the waiting time over any of them that lengthens the wait by a quarter or more in some method. An untested one may still be the slowest. A rate is along that one way, and counts no time in any minimum but the start. A hop's end may fall further. A single hop may be undone, so these aren't the activation energies of diffusion. Climbing-image nudged elastic bands (NEBs) ran towards the likeliest neighbouring minima. A saddle was sought at each hump, and any that converged was relaxed down both sides, until saddles, or NEBs with no hump, joined the two ends, or a few rounds had run. The lowest hops found are given, with each sort of end in turn. Rates are from harmonic transition-state theory with quantum modes and no thermal expansion, times Skodje and Truhlar's tunnelling factor for a parabolic barrier. A prefactor is one saddle's rate divided by exp(−barrier/kT), so it includes the zero-point energy, which the barrier leaves out. Every method's rate has r²SCAN's prefactor, in which any other mode within 15 cm⁻¹ of zero counts as 15. The modes are the whole cell's, at the lower cutoff. Structures and charges are r²SCAN's. A way that was still unjoined after a few rounds of NEBs was dropped, unless those put it under every joined hop, in which case more were run. In, Ga and Zn count as bonded to O, F or N within 2.65, 2.35 and 2.5 Å, and to Cl within 0.35 more. Two anions are bonded within 2.1 Å, or 2.3 with Cl. A metal's count of O leaves out an added O₂. Its bond to O is broken or made if it passes that length by 0.15 Å on both sides.", "film's_making": "The film is modelled by 7 cubic, periodic and stoichiometric cells of 168 atoms, with no surface and no hydrogen of their own. A learned potential cooled each from a melt, at 10 K/ps from 1,900 to 700 K, at no pressure. 1 more of this film's cells was dropped for beginning to crystallise. r²SCAN relaxed the cells to zero pressure, though a cube keeps a shear stress of about 1 GPa, and aged them: it put a vacancy (neutral, and +2) or a proton at each O, or a hydride beside each metal atom, relaxed, undid that and relaxed again, and kept any form that was over 0.04 eV lower with no O–O or metal–metal bond. A wider search can still find lower ones. A sputtered or ALD film isn't made so, and its structure may differ.", "known_errors": "At 14 sites of seven such defects in two compositions, r²SCAN's search was repeated with about twice the starts and paths. Two, of F and Cl in an O's place, found lower starts and hadn't ended. Of the others' 14 lowest barriers, eight stayed within 0.05 eV, and six fell, by 3 to 23%, so a lower hop is often missed. Converged again in cells four times as large, in r²SCAN at the lower cutoff, 13 barriers moved by 0.06 eV (root mean square; 4% of their mean), and one of them by about 20%. Another, which moves 26 atoms, didn't converge there. At the same structures, 94 r²SCAN barriers, none of them O₂'s, differed in VASP by 0.05 eV (root mean square; 4% of their mean), and the oxide ion's by 9%. Against the RPA at the same structures, 131 barriers of F, Cl, N₂ and the oxide ion differed by 8% in r²SCAN, 4% in HSE06, 5% in DD-PBE0 and 14% in HISS (root mean squares, over their mean of 1.3 eV). These defects' prefactors weren't tested, and nor was the harmonic approximation.", "lab_check": "We know of no measured barrier or rate that is surely this defect's, so these values are unchecked.", "cell": {"atoms": "In36 Ga12 Zn24 O96", "side_Å": 12.93, "film's_density_g/cm³": 6.19}, "site": "cell 4, site 153, an O that was chosen beside its cell's widest void", "charges": [{"charge": "0", "start": {"it_is": "a triplet O₂ molecule", "bonds": ["O–O at 1.234 Å"], "its_anions": [{"atom": "O", "its_metals_(and_how_many_O_each_has)": "Zn at 2.48 Å (4 O)", "Bader_charge_e": -0.06, "spin": 0.93}, {"atom": "O", "its_metals_(and_how_many_O_each_has)": "In at 2.46 Å (4 O)", "Bader_charge_e": -0.22, "spin": 0.68}]}, "other_charges'_lowest_forms,_with_electrons_at_the_conduction_edge": {"−1": {"away_Å": 0.5, "over_this_start,_with_that_move_but_no_barrier_eV": {"r²SCAN": -0.53, "HSE06": -0.81, "DD-PBE0": -1.17, "HISS": -1.42}}, "−2": {"away_Å": 0.7, "over_this_start,_with_that_move_but_no_barrier_eV": {"r²SCAN": -0.86, "HSE06": -1.38, "DD-PBE0": -2.09, "HISS": -2.5, "HSE06, relaxed": -1.48}}}, "search": "12 relaxations at neighbouring places, 12 NEBs and 16 saddles, some of which may be the same", "hops": [{"hop": "O₂ moves to another place", "its_move_Å": 1.8, "saddles_on_the_way": 2, "at_the_highest": "a rearrangement on the way", "film's_change": {"furthest_move": "O by 2.11 Å", "move_over_0.5_Å": "8 O, 2 In, 2 Zn and 1 Ga", "bonds_broken": "3 In–O and 1 Ga–O", "bonds_made": "3 In–O, 1 Ga–O and 2 Zn–O"}, "saddle": {"its_unstable_mode_moves_most": "In", "bonds": ["O–O at 1.231 Å"], "its_anions": [{"atom": "O", "its_metals_(and_how_many_O_each_has)": "In at 2.45 Å (4 O)", "Bader_charge_e": -0.14, "spin": 0.83}, {"atom": "O", "its_metals_(and_how_many_O_each_has)": "In at 2.55 Å (4 O)", "Bader_charge_e": -0.09, "spin": 0.87}], "moving_O's_metals": "In at 2.45 Å (4 O)", "atoms_within_3.5_Å_of_the_moving_O_xyz": "O 0.00 0.00 0.00; O -0.82 -0.15 -0.90; In 0.86 1.62 -1.63; O -0.37 1.30 2.23; O -2.39 -0.97 0.79; O 1.29 -0.37 -2.36; O 2.15 -1.13 1.23; Zn -2.10 0.70 1.59; O -0.04 -2.74 -0.58; O 0.08 2.83 -0.26; In 0.93 -0.29 2.69; Ga -1.82 -2.28 -0.44; Zn 1.27 -2.80 0.95; O 2.84 1.39 -0.87; Zn 1.12 -2.28 -2.14"}, "end": {"it_is": "a triplet O₂ molecule", "bonds": ["O–O at 1.229 Å"], "its_anions": [{"atom": "O", "its_metals_(and_how_many_O_each_has)": "In at 2.39 Å (4 O)", "Bader_charge_e": -0.14, "spin": 0.81}, {"atom": "O", "its_metals_(and_how_many_O_each_has)": "In at 2.62 Å (4 O)", "Bader_charge_e": -0.09, "spin": 0.89}]}, "end_over_the_start_eV": {"r²SCAN": 0.34, "HSE06": 0.32, "DD-PBE0": 0.33, "HISS": 0.43, "HSE06, relaxed": 0.33}, "barrier_eV": {"r²SCAN": 0.57, "HSE06": 0.56, "DD-PBE0": 0.56, "HISS": 0.62, "HSE06, relaxed": 0.57}, "barrier's_range_across_methods": {"eV": 0.06, "percent_of_their_mean": 10}, "notes": ["It has no rates, as the start or the saddle has another imaginary mode, or the saddle none.", "Much of the cell rearranges on the way, so its barrier and prefactor may depend strongly on the cell's size."]}], "barriers_of_the_other_hops_that_were_found,_in_r²SCAN_at_the_lower_cutoff_eV": [1.04], "notes": ["r²SCAN's search also met a minimum 0.31 eV under the start, with the defect 4.8 Å away and 11 of the atoms moved by over 0.5 Å.", "In r²SCAN, HSE06, DD-PBE0, HISS and relaxed HSE06, another charge's lowest form lies under the top of every hop that was found, so it may sooner change its charge in a film that has free electrons. Doing so in place may take more."]}], "note_on_the_runs": "A run of rough relaxations has up to four, with the time of all and the steps of the longest.", "run_times": ["rough r²SCAN relaxations of a search, in our DFT code, 3 runs (170 atoms): 677 to 1,273 s each on 8 vCPUs (AMD EPYC).", "rough r²SCAN bands, with their saddles and descents, in our DFT code, 12 runs (170 atoms): 537 to 6,169 s each on 8 vCPUs (AMD EPYC, AMD EPYC 9755, Intel Xeon).", "r²SCAN saddle search and single point, in our DFT code (170 atoms): 1,545 s on 16 vCPUs (Intel Xeon).", "single points in HSE06, DD-PBE0, HISS, with the search for lower states, in our DFT code (170 atoms): 16,260 s on 32 vCPUs (Intel Xeon).", "HSE06 saddle search and single point, in our DFT code (170 atoms): 3,157 s on 32 vCPUs (Intel Xeon).", "r²SCAN relaxation and single point, in our DFT code (170 atoms): 519 s on 16 vCPUs (AMD EPYC).", "single points in HSE06, DD-PBE0, HISS, with the search for lower states, in our DFT code (170 atoms): 178 s on one H100.", "HSE06 relaxation and single point, in our DFT code (170 atoms): 80 s on one H100.", "the whole cell's rough r²SCAN force constants, by finite differences, in our DFT code, 2 runs (170 atoms): 319 to 348 s each on one H100."]}